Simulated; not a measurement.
{"subject": "Diffusion of Ru in place of Rh, with one Rh vacancy, along the Σ3 (111)[1-10] symmetric tilt boundary of RhAl (CsCl type)", "series": ["Vacancies, alone or with a guest, diffusing along the Σ3 (111)[1-10] symmetric tilt boundary of RhAl (CsCl type), in which the moving element changes", "Diffusion of Ru in place of Rh, with one Rh vacancy, along grain boundaries of RhAl (CsCl type), in which the boundary changes"], "method": "Plane-wave PAW r²SCAN, at a cutoff of 450 eV, with no spin–orbit coupling, zero-point energy, tunnelling or entropy. The periodic cell has 112 sites and one defect, 8.4 Å from its images. Its size is fixed, as are the atoms at its second boundary, 12.4 Å away. The perfect crystal's cell has 128 sites, and meshes that are about as dense. The perfect crystal's lowest form was also relaxed in r²SCAN in a cell of 432 sites. That changes its lowest energy by -0.13 eV in r²SCAN, and the segregation energies count from there. PBEsol and RPBE take r²SCAN's change. The perfect crystal's barriers are still the smaller cell's. A learned potential proposed the defect's forms and the hops between them, some of several atoms at once, within about 4.5 Å of the boundary. An optimiser of ours then relaxed on r²SCAN's forces the forms that might be lowest, and the forms and saddles of the lowest routes, aiming at 0.03 eV/Å, on 6 k-points and with a Gaussian smearing of 0.25 eV. Those runs had no spin. It passed by those of the host's hops that the potential, corrected by the case's DFT results, put about 0.3 eV or more under their route's top. Hops in which atoms pass from site to site in a ring round the cell, or that take an antisite about half its width from the rest of the defect, were left out. Each relaxed hop was traced from end to end, in steps that move no atom by more than about 1 Å, so a short one may have no points but its ends and its top. No frequencies were calculated. Each energy is a single point on 39 k-points, with a search for lower electronic states, extrapolated from a smearing of 0.15 eV. There the program solves a few k-points and interpolates to the rest, and the search's trials take a coarser mesh. The other methods are such single points on r²SCAN's deciding structures, on 39 k-points, scaled to their own volume of RhAl: PBEsol (360 eV, lengths × 0.9977) and RPBE (360 eV, lengths × 1.0142). Lengths, charges and moments are r²SCAN's. A route is a chain of hops that carries Ru on without end, at least partly along the named direction, and its migration barrier is its highest point over that defect's lowest form. A guest and its vacancy or extra atom travel together, within about half the cell's width, so routes on which they part are left out. Of the host's atoms only Rh was sent from site to site, so forms and routes with antisites weren't sought, though any that turned up count. They could raise or lower the barrier. Each migration barrier counts from the lowest state in its own cell, so where the boundary binds the mover it can have a higher one than the crystal and still carry more.", "known_errors": "In random cases without a gap, a second search, twice as hard and on another potential, changed the easiest direction's value by 0.03 eV on average (2% of the mean value), and by over 0.1 eV in 4 of 32, and the other direction's by 0.02 eV on average (1% of the mean value), and by over 0.1 eV in 3 of 32. In tests, mostly of metals' grain boundaries, a new search in a cell of about twice the area changed the easiest direction's value by 0.15 eV on average (8% of the mean value), and by over 0.1 eV in 7 of 12, and the other direction's by 0.13 eV on average (6% of the mean value), and by over 0.1 eV in 3 of 11. One ordered boundary or interface at 0 K isn't a real one, which is more disordered and has many routes. ", "lab_check": "Too few measurements could be compared to pass or fail our migration barriers in conducting compounds. The mean error of r²SCAN was 1.56 eV for 3 loosely measured activation energies of guests in films of TiN (205% of their size, with all of ours too high). Such measurements disagree widely, and a film may have open gaps between its grains.", "clean_boundary": {"method": "r²SCAN", "crystal": "CsCl type", "sigma": 3, "disorientation_deg": 60.0, "energy_J_m2": 1.667, "excess_volume_A": 0.4, "work_of_separation_J_m2": 3.26, "roomiest_hole_radius_A": 2.08, "roomiest_hole_radius_in_the_bulk_A": 1.67, "repeat_in_coincidence_cells": 1, "found_by": "A search of 989 trials on interatomic potentials, ranked by the learned PET-MAD, varied the grains' slide, the boundary's number of atoms and its repeat, at the crystal's composition. r²SCAN relaxed the lowest candidates, and this is the lowest of those that ended soundly, or the simplest that ties with it."}, "in_the_perfect_crystal": [{"defect": "Ru in place of Rh, with one Rh vacancy", "searched": {"PET-MAD": {"starts": 20, "forms": 4, "paths": 10}, "r²SCAN": {"forms": 4, "paths": 1}}, "forms": [{"form": "A", "Ru": {"neighbours_A": {"Al": [2.56, 2.56, 2.56, 2.56, 2.56, 2.56, 2.56, 2.64], "Rh": [2.99, 2.99, 2.99, 3.0, 3.0, 3.0]}, "next_atom_beyond_those_A": 4.21, "Voronoi_volume_A3": 13.1, "from_the_nearest_Rh_site_A": 0.01, "Bader_charge_e": -2.38}, "emptiest_Rh_site_before_it_was_emptied": {"neighbours_A": {"Al": [2.58, 2.58, 2.58, 2.58, 2.58, 2.58, 2.58, 2.58], "Rh": [2.98, 2.98, 2.98, 2.98, 2.98, 2.98]}, "next_atom_beyond_those_A": 4.21, "Voronoi_volume_A3": 13.2}, "nearest_atom_to_that_site_now_A": 2.46, "Ru_to_that_A": 5.15, "over_the_lowest_form_eV": {"r²SCAN": 0.0}}, {"form": "B", "Ru": {"neighbours_A": {"Al": [2.55, 2.56, 2.56, 2.56, 2.56, 2.56, 2.56, 2.56], "Rh": [2.97, 2.97, 3.0, 3.0, 3.0, 3.0]}, "next_atom_beyond_those_A": 4.21, "Voronoi_volume_A3": 13.0, "from_the_nearest_Rh_site_A": 0.0, "Bader_charge_e": -2.49}, "emptiest_Rh_site_before_it_was_emptied": {"neighbours_A": {"Al": [2.58, 2.58, 2.58, 2.58, 2.58, 2.58, 2.58, 2.58], "Rh": [2.98, 2.98, 2.98, 2.98, 2.98, 2.98]}, "next_atom_beyond_those_A": 4.21, "Voronoi_volume_A3": 13.2}, "nearest_atom_to_that_site_now_A": 2.46, "Ru_to_that_A": 5.96, "over_the_lowest_form_eV": {"r²SCAN": 0.08}}, {"form": "C", "Ru": {"neighbours_A": {"Al": [2.54, 2.54, 2.54, 2.54, 2.54, 2.54, 2.54, 2.54], "Rh": [2.97, 2.99, 2.99, 2.99, 2.99]}, "next_atom_beyond_those_A": 4.2, "Voronoi_volume_A3": 12.9, "from_the_nearest_Rh_site_A": 0.03, "Bader_charge_e": -2.99}, "emptiest_Rh_site_before_it_was_emptied": {"neighbours_A": {"Al": [2.58, 2.58, 2.58, 2.58, 2.58, 2.58, 2.58, 2.58], "Rh": [2.98, 2.98, 2.98, 2.98, 2.98, 2.98]}, "next_atom_beyond_those_A": 4.21, "Voronoi_volume_A3": 13.2}, "nearest_atom_to_that_site_now_A": 2.45, "Ru_to_that_A": 3.0, "over_the_lowest_form_eV": {"r²SCAN": 0.2}}], "main_hops": [{"hop": 1, "between_forms": ["C", "C"], "atoms_that_move_A": [["Ru", 3.03]], "Ru_at_the_top": {"neighbours_A": {"Al": [2.33, 2.34, 2.34, 2.34]}, "next_atom_beyond_those_A": 3.32, "Voronoi_volume_A3": 16.9, "Bader_charge_e": -1.74}, "top_over_its_two_ends_eV": {"r²SCAN": [4.05, 4.05]}, "top_over_the_lowest_form_eV": {"r²SCAN": 4.25}}], "lowest_route_in_any_direction": {"hops_in_a_repeat": 5, "repeat_A": 2.98, "highest_hop": 1, "migration_barrier_eV": {"r²SCAN": 4.25, "PBEsol": 4.12, "RPBE": 3.76}}}], "at_the_boundary": [{"defect": "Ru in place of Rh, with one Rh vacancy", "searched": {"PET-MAD": {"starts": 47, "forms": 37, "paths": 43}, "r²SCAN": {"forms": 6, "paths": 1}}, "forms": [{"form": "A", "Ru": {"height_A": 3.67, "neighbours_A": {"Al": [2.43, 2.51, 2.55, 2.55, 2.55, 2.6, 2.61, 2.61], "Rh": [2.97, 2.98, 2.98, 3.03, 3.03, 3.03]}, "next_atom_beyond_those_A": 4.18, "Voronoi_volume_A3": 12.9, "from_the_nearest_Rh_site_A": 0.01}, "emptiest_Rh_site_before_it_was_emptied": {"height_A": 1.93, "neighbours_A": {"Al": [2.53, 2.53, 2.53, 2.55, 2.55, 2.55, 2.55], "Rh": [2.99, 2.99, 2.99, 3.11, 3.11, 3.11]}, "next_atom_beyond_those_A": 3.87, "Voronoi_volume_A3": 14.4}, "nearest_atom_to_that_site_now_A": 2.37, "Ru_to_that_A": 5.16, "over_the_lowest_form_eV": {"r²SCAN": 0.0}}, {"form": "B", "Ru": {"height_A": 3.67, "neighbours_A": {"Al": [2.42, 2.53, 2.53, 2.54, 2.54, 2.58, 2.58, 2.59], "Rh": [2.97, 2.97, 2.98, 3.01, 3.01]}, "next_atom_beyond_those_A": 4.18, "Voronoi_volume_A3": 12.9, "from_the_nearest_Rh_site_A": 0.02}, "emptiest_Rh_site_before_it_was_emptied": {"height_A": 1.93, "neighbours_A": {"Al": [2.53, 2.53, 2.53, 2.55, 2.55, 2.55, 2.55], "Rh": [2.99, 2.99, 2.99, 3.11, 3.11, 3.11]}, "next_atom_beyond_those_A": 3.87, "Voronoi_volume_A3": 14.4}, "nearest_atom_to_that_site_now_A": 2.38, "Ru_to_that_A": 3.0, "over_the_lowest_form_eV": {"r²SCAN": 0.04}}, {"form": "C", "Ru": {"height_A": 0.0, "neighbours_A": {"Al": [2.65, 2.66, 2.67, 2.67, 2.68, 2.68, 2.72, 2.72], "Rh": [3.09, 3.09, 3.09, 3.1, 3.14]}, "next_atom_beyond_those_A": 4.13, "Voronoi_volume_A3": 16.1, "from_the_nearest_Rh_site_A": 0.05}, "emptiest_Rh_site_before_it_was_emptied": {"height_A": 1.93, "neighbours_A": {"Al": [2.53, 2.53, 2.53, 2.55, 2.55, 2.55, 2.55], "Rh": [2.99, 2.99, 2.99, 3.11, 3.11, 3.11]}, "next_atom_beyond_those_A": 3.87, "Voronoi_volume_A3": 14.4}, "nearest_atom_to_that_site_now_A": 2.36, "Ru_to_that_A": 3.15, "over_the_lowest_form_eV": {"r²SCAN": 0.14}}, {"form": "D", "Ru": {"height_A": 1.91, "neighbours_A": {"Al": [2.53, 2.53, 2.53, 2.53, 2.55, 2.55, 2.55], "Rh": [3.02, 3.02, 3.03, 3.13, 3.13]}, "next_atom_beyond_those_A": 3.86, "Voronoi_volume_A3": 15.1, "from_the_nearest_Rh_site_A": 0.02}, "emptiest_Rh_site_before_it_was_emptied": {"height_A": 0.0, "neighbours_A": {"Al": [2.71, 2.71, 2.72, 2.72, 2.72, 2.72, 2.72, 2.72], "Rh": [3.11, 3.11, 3.11, 3.11, 3.11, 3.11]}, "next_atom_beyond_those_A": 4.21, "Voronoi_volume_A3": 16.2}, "nearest_atom_to_that_site_now_A": 2.68, "Ru_to_that_A": 3.09, "over_the_lowest_form_eV": {"r²SCAN": 1.14}}], "main_hops": [{"hop": 1, "between_forms": ["D", "C"], "atoms_that_move_A": [["Ru", 3.13]], "Ru_at_the_top": {"height_A": 0.44, "neighbours_A": {"Al": [2.43, 2.43, 2.61, 2.66, 2.66, 2.66], "Rh": [2.68]}, "next_atom_beyond_those_A": 3.12, "Voronoi_volume_A3": 17.1}, "top_over_its_two_ends_eV": {"r²SCAN": [1.71, 2.7]}, "top_over_the_lowest_form_eV": {"r²SCAN": 2.84}}], "lowest_route_along_[1-10]": {"hops_in_a_repeat": 8, "repeat_A": {"[1-10]": 2.1, "[11-2]": 3.65}, "highest_hop": 1, "migration_barrier_eV": {"r²SCAN": 2.84, "PBEsol": 2.65, "RPBE": 2.39}}, "lowest_route_along_[11-2]": {"hops_in_a_repeat": 8, "repeat_A": {"[1-10]": 2.1, "[11-2]": 3.65}, "highest_hop": 1, "migration_barrier_eV": {"r²SCAN": 2.84, "PBEsol": 2.65, "RPBE": 2.39}}}], "result": {"in the perfect crystal": {"migration_barrier_eV": {"r²SCAN": 4.25, "PBEsol": 4.12, "RPBE": 3.76}}, "along [1-10]": {"migration_barrier_eV": {"r²SCAN": 2.84, "PBEsol": 2.65, "RPBE": 2.39}}, "along [11-2]": {"migration_barrier_eV": {"r²SCAN": 2.84, "PBEsol": 2.65, "RPBE": 2.39}}, "segregation_energy_eV_negative_if_bound": {"r²SCAN": 0.07, "PBEsol": 0.06, "RPBE": 0.12}, "easiest_top_over_the_lowest_state_in_the_perfect_crystal_eV": {"r²SCAN": 2.92, "PBEsol": 2.71, "RPBE": 2.51}, "easiest_direction_less_the_perfect_crystal_eV": {"r²SCAN": -1.41, "PBEsol": -1.48, "RPBE": -1.37}, "agreement": "The methods agree on the sign. In r²SCAN, PBEsol and RPBE the migration barrier is lower along the boundary. They span 0.11 eV, or 7% of the largest.", "with_the_segregation_energy_counted": {"about": "That difference plus the segregation energy is the change in the activation energy of the flux that this defect carries, while it's dilute and in equilibrium with the perfect crystal. A strongly bound one soon fills its sites, and then gains less. Another defect may carry more.", "easiest_direction_less_the_perfect_crystal_eV": {"r²SCAN": -1.34, "PBEsol": -1.41, "RPBE": -1.26}, "agreement": "The methods agree on the sign. In r²SCAN, PBEsol and RPBE that flux has a lower activation energy along the boundary. They span 0.15 eV, or 11% of the largest."}, "log10_rates": {"about": "The common logarithm of (kT/h) exp(−E/kT), per second, with that migration barrier as E. The prefactor is assumed, and entropies and correlation are left out, so it may be off by a few powers of ten. It's for a defect that is already there.", "at_100_C": {"easiest direction": {"r²SCAN": -25.5, "PBEsol": -22.9, "RPBE": -19.4, "spread": 6.1}, "perfect crystal": {"r²SCAN": -44.5, "PBEsol": -42.8, "RPBE": -37.9, "spread": 6.6}}, "at_400_C": {"easiest direction": {"r²SCAN": -8.1, "PBEsol": -6.7, "RPBE": -4.7, "spread": 3.4}, "perfect crystal": {"r²SCAN": -18.7, "PBEsol": -17.7, "RPBE": -15.0, "spread": 3.7}}}}, "structures": {"of": "Ru in place of Rh, with one Rh vacancy, at the boundary, relaxed in r²SCAN", "cell_A": [[8.4246, 0.0, 0.0], [4.2123, 7.2959, 0.0], [0.0, 0.0, 24.8671]], "boundary_at_z_A": 12.43, "symbols": "Al Al Al Al Al Al Al Al Rh Rh Rh Rh Rh Rh Rh Rh Rh Rh Rh Rh Al Al Al Al Al Al Al Al Al Al Al Al Al Al Al Al Al Al Al Al Al Al Al Al Al Al Al Al Al Al Al Al Al Al Al Al Al Al Al Al Al Al Al Al Al Al Al Al Rh Rh Rh Rh Rh Rh Rh Rh Rh Rh Rh Rh Rh Rh Rh Rh Rh Rh Rh Rh Rh Rh Rh Rh Rh Rh Rh Rh Rh Rh Rh Rh Rh Rh Rh Rh Rh Rh Rh Rh Rh Rh Ru", "lowest_form_A": [[0.0, 0.0, 1.22], [0.0, 0.0, 23.64], [2.11, 3.65, 1.22], [2.11, 3.65, 23.64], [4.21, 0.0, 1.22], [4.21, 0.0, 23.64], [6.32, 3.65, 1.22], [6.32, 3.65, 23.64], [2.11, 1.22, 0.0], [4.21, 2.43, 1.93], [4.21, 2.43, 22.93], [4.21, 4.86, 0.0], [6.32, 6.08, 1.93], [6.32, 6.08, 22.93], [6.32, 1.22, 0.0], [8.43, 2.43, 1.93], [8.43, 2.43, 22.93], [8.43, 4.86, 0.0], [10.53, 6.08, 1.93], [10.53, 6.08, 22.93], [2.1, 1.22, 2.72], [4.21, 2.43, 4.49], [0.0, -0.0, 6.25], [2.1, 1.21, 7.97], [4.21, 2.43, 9.75], [0.0, -0.0, 11.2], [-0.0, -0.01, 13.64], [4.21, 2.43, 15.12], [2.1, 1.21, 16.9], [0.0, -0.0, 18.64], [4.21, 2.43, 20.38], [2.11, 1.22, 22.15], [4.21, 4.86, 2.72], [6.32, 6.08, 4.49], [2.11, 3.64, 6.23], [4.21, 4.87, 7.97], [6.31, 6.08, 9.71], [1.97, 3.72, 11.18], [2.12, 3.63, 13.62], [6.33, 6.07, 15.13], [4.21, 4.86, 16.9], [2.1, 3.65, 18.64], [6.32, 6.08, 20.38], [4.21, 4.86, 22.15], [6.32, 1.22, 2.72], [8.42, 2.43, 4.49], [4.21, -0.0, 6.23], [6.33, 1.21, 7.97], [8.42, 2.42, 9.71], [4.21, -0.16, 11.18], [4.21, 0.01, 13.62], [8.42, 2.44, 15.13], [6.32, 1.21, 16.9], [4.21, -0.0, 18.64], [8.43, 2.43, 20.38], [6.32, 1.22, 22.15], [8.42, 4.86, 2.73], [10.53, 6.08, 4.49], [6.32, 3.64, 6.23], [8.42, 4.86, 8.06], [10.54, 6.08, 9.71], [6.45, 3.72, 11.18], [6.3, 3.63, 13.62], [10.52, 6.07, 15.13], [8.42, 4.86, 16.89], [6.32, 3.65, 18.64], [10.53, 6.08, 20.38], [8.43, 4.86, 22.15], [0.0, -0.0, 3.68], [2.1, 1.21, 5.36], [4.21, 2.43, 7.05], [2.12, 1.22, 10.54], [4.21, 2.43, 12.44], [2.1, 1.21, 14.37], [0.0, -0.0, 16.1], [4.21, 2.43, 17.78], [2.11, 1.22, 19.5], [0.0, 0.0, 21.18], [2.11, 3.65, 3.68], [4.21, 4.87, 5.36], [6.34, 6.07, 7.08], [2.12, 3.64, 8.76], [4.21, 4.84, 10.54], [6.28, 6.1, 12.45], [4.21, 4.86, 14.37], [2.1, 3.64, 16.09], [6.32, 6.08, 17.78], [4.21, 4.86, 19.5], [2.1, 3.65, 21.18], [4.21, 0.0, 3.68], [6.32, 1.21, 5.36], [8.43, 2.45, 7.08], [4.21, 0.01, 8.76], [6.3, 1.22, 10.54], [8.42, 2.39, 12.45], [6.32, 1.21, 14.37], [4.21, -0.01, 16.09], [8.42, 2.43, 17.78], [6.32, 1.22, 19.5], [4.21, -0.0, 21.18], [6.32, 3.65, 3.68], [8.42, 4.86, 5.36], [10.51, 6.07, 7.08], [6.3, 3.64, 8.76], [10.56, 6.1, 12.45], [8.42, 4.86, 14.32], [6.32, 3.64, 16.1], [10.53, 6.08, 17.78], [8.42, 4.86, 19.5], [6.32, 3.65, 21.18], [0.0, -0.0, 8.76]], "top_of_the_easiest_route_A": [[0.0, 0.0, 1.22], [0.0, 0.0, 23.64], [2.11, 3.65, 1.22], [2.11, 3.65, 23.64], [4.21, 0.0, 1.22], [4.21, 0.0, 23.64], [6.32, 3.65, 1.22], [6.32, 3.65, 23.64], [2.11, 1.22, 0.0], [4.21, 2.43, 1.93], [4.21, 2.43, 22.93], [4.21, 4.86, 0.0], [6.32, 6.08, 1.93], [6.32, 6.08, 22.93], [6.32, 1.22, 0.0], [8.43, 2.43, 1.93], [8.43, 2.43, 22.93], [8.43, 4.86, 0.0], [10.53, 6.08, 1.93], [10.53, 6.08, 22.93], [2.11, 1.22, 2.72], [4.23, 2.44, 4.49], [0.04, 0.02, 6.24], [2.15, 1.24, 8.03], [4.21, 2.43, 9.79], [0.77, 0.44, 11.2], [-0.16, -0.1, 13.52], [4.13, 2.38, 15.09], [2.05, 1.18, 16.94], [-0.04, -0.02, 18.64], [4.19, 2.42, 20.38], [2.1, 1.21, 22.16], [4.22, 4.87, 2.71], [6.34, 6.09, 4.48], [2.14, 3.66, 6.21], [4.24, 4.89, 7.97], [6.37, 6.09, 9.66], [2.06, 3.79, 11.15], [2.04, 3.59, 13.62], [6.25, 6.04, 15.16], [4.16, 4.84, 16.91], [2.08, 3.62, 18.64], [6.3, 6.07, 20.39], [4.2, 4.86, 22.16], [6.32, 1.22, 2.71], [8.44, 2.44, 4.48], [4.25, 0.02, 6.21], [6.36, 1.23, 7.97], [8.46, 2.46, 9.66], [4.32, -0.12, 11.15], [4.14, -0.04, 13.62], [8.36, 2.38, 15.16], [6.27, 1.18, 16.91], [4.18, -0.02, 18.64], [8.4, 2.42, 20.39], [6.31, 1.21, 22.16], [8.43, 4.87, 2.71], [10.55, 6.09, 4.47], [6.34, 3.66, 6.22], [8.47, 4.89, 7.9], [10.63, 6.13, 9.72], [6.41, 3.7, 11.19], [6.3, 3.63, 13.68], [10.49, 6.05, 15.15], [8.38, 4.84, 16.92], [6.28, 3.62, 18.65], [10.51, 6.07, 20.39], [8.42, 4.86, 22.16], [0.02, 0.01, 3.68], [2.13, 1.23, 5.36], [4.24, 2.44, 7.08], [0.06, 0.03, 8.8], [1.96, 1.12, 14.43], [-0.06, -0.04, 16.12], [4.17, 2.41, 17.8], [2.08, 1.2, 19.52], [-0.02, -0.01, 21.19], [2.12, 3.66, 3.67], [4.25, 4.87, 5.35], [6.35, 6.1, 7.07], [2.15, 3.68, 8.72], [4.26, 4.9, 10.52], [6.33, 6.0, 12.47], [4.17, 4.81, 14.38], [2.07, 3.6, 16.1], [6.29, 6.05, 17.8], [4.18, 4.85, 19.51], [2.09, 3.64, 21.19], [4.23, 0.01, 3.67], [6.35, 1.24, 5.35], [8.46, 2.45, 7.07], [4.27, 0.02, 8.72], [6.38, 1.23, 10.52], [8.36, 2.48, 12.46], [6.25, 1.2, 14.38], [4.16, -0.02, 16.1], [8.38, 2.42, 17.8], [6.29, 1.2, 19.51], [4.2, -0.01, 21.19], [6.33, 3.66, 3.67], [8.45, 4.88, 5.34], [10.59, 6.11, 7.03], [6.33, 3.65, 8.74], [8.44, 4.87, 10.4], [10.41, 6.01, 12.48], [8.39, 4.84, 14.42], [6.26, 3.61, 16.12], [10.48, 6.05, 17.8], [8.4, 4.85, 19.52], [6.3, 3.64, 21.19], [2.93, 1.69, 11.99]]}, "run_times": ["search for forms and paths on the learned potential PET-MAD (111 atoms): 669 s on 16 vCPUs (AMD EPYC).", "force constants on the learned potential PET-MAD, from which DFT's optimiser starts, 4 runs (111 atoms): 25 to 62 s each on 8 vCPUs (AMD EPYC, Intel Xeon).", "r²SCAN relaxations of forms, paths and saddles in the DFT code, 4 runs (111 atoms): 16 to 26 s each on one H100.", "search for forms and paths on the learned potential PET-MAD, 7 runs (111 to 127 atoms): 2 to 176 s each on 8 vCPUs (AMD EPYC, Intel Xeon).", "r²SCAN single point, with a search for lower electronic states, in the DFT code, 6 runs (111 to 112 atoms): 722 to 1,227 s each on 8 vCPUs (AMD EPYC 9755, Intel Xeon).", "PBEsol stresses of the perfect crystal, for its lattice, in the DFT code (2 atoms): 10 s on 16 vCPUs (AMD EPYC).", "PBEsol single point, with a search for lower electronic states, in the DFT code, 4 runs (111 to 112 atoms): 338 to 473 s each on 8 vCPUs (AMD EPYC 9755, Intel Xeon).", "RPBE stresses of the perfect crystal, for its lattice, in the DFT code (2 atoms): 8 s on 16 vCPUs (AMD EPYC).", "RPBE single point, with a search for lower electronic states, in the DFT code, 4 runs (111 to 112 atoms): 334 to 408 s each on 8 vCPUs (AMD EPYC, AMD EPYC 9755).", "r²SCAN relaxations of forms, paths and saddles in the DFT code, 4 runs (127 atoms): 193 to 794 s each on 8 vCPUs (AMD EPYC 9755).", "r²SCAN single point, with a search for lower electronic states, in the DFT code, 7 runs (127 to 432 atoms): 30 to 143 s each on one H100.", "PBEsol single point, with a search for lower electronic states, in the DFT code, 2 runs (127 atoms): 19 to 21 s each on one H100.", "RPBE single point, with a search for lower electronic states, in the DFT code, 2 runs (127 atoms): 20 to 22 s each on one H100.", "r²SCAN single point, with a search for lower electronic states, in the DFT code (128 atoms): 207 s on 16 vCPUs (AMD EPYC).", "PBEsol single point, with a search for lower electronic states, in the DFT code (128 atoms): 87 s on 16 vCPUs (AMD EPYC).", "RPBE single point, with a search for lower electronic states, in the DFT code (128 atoms): 80 s on 16 vCPUs (AMD EPYC).", "r²SCAN relaxation (127 atoms): 154 s on 8 vCPUs (AMD EPYC 9755).", "r²SCAN relaxation (431 atoms): 15 s on one H100."]}